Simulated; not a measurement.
{"formula": "CmMoO4Cl", "space_group": "Pc", "property": "Bader charges", "method": {"name": "r²SCAN, with Bader's analysis of the density", "program": "our DFT code", "known_error": "In our tests on over 100 crystals, our DFT code's and VASP's mean charges of an element differed by 0.01 e in the median, and by about 0.3 e at most, in perchlorates, where our DFT code's match a calculation with all the electrons."}, "notes": ["Sites are numbered by element in the order of the structure's list, and are given only where an element's atoms differ by 0.05 e or more.", "A Bader charge is not an oxidation state: in a salt it's usually smaller, and in an alloy it also counts how the atoms share the space.", "Our own script averages the atoms' charges, and gives any maximum of the density on a bond between two like atoms of a non-metal or metalloid to those atoms.", "The values leave out spin–orbit coupling.", "The remaining notes are on the crystal's structure and ground state.", "Nearly all the compounds of Cm from which the hull is built are copies of like elements' compounds, so a missing competing phase is likelier than usual.", "The gap in r²SCAN is typically 20 to 30% too narrow, by our tests.", "With spin–orbit coupling a gap in r²SCAN is usually too narrow, so it needn't be nearer the real one than the gap without.", "r²SCAN can choose the wrong magnetic order, or give one to a crystal that really has none."], "structure": {"cell": {"a": 9.47, "b": 5.832, "c": 7.791, "beta": 90.13}, "sites": [["Cm", "2a", 0, 0.0547, 0], ["Cm", "2a", 0.4191, 0.4447, 0.2486], ["Mo", "2a", 0.5651, 0.0031, 0.0294], ["Mo", "2a", 0.854, 0.4935, 0.7787], ["O", "2a", 0.4741, 0.2705, 0.5283], ["O", "2a", 0.4801, 0.2629, 0.9587], ["O", "2a", 0.5505, 0.0742, 0.2512], ["O", "2a", 0.6723, 0.4939, 0.7426], ["O", "2a", 0.7468, 0.0131, 0.4966], ["O", "2a", 0.8677, 0.4245, 0.001], ["O", "2a", 0.9389, 0.2289, 0.279], ["O", "2a", 0.9456, 0.238, 0.71], ["Cl", "2a", 0.1909, 0.4814, 0.9934], ["Cl", "2a", 0.2282, 0.0167, 0.2486]], "relaxed_in": "r²SCAN", "starting_structure": "a guess, made by putting other elements into another crystal's structure, with its cell estimated from like compounds, by learned potentials and a fit to DFT's volumes"}, "values": {"mean_charges_e": {"Cm": 2.23, "Mo": 2.8, "O": -1.07, "Cl": -0.73}, "charges_of_unlike_sites_e": {"O1": -1.12, "O2": -1.09, "O3": -1.09, "O4": -1.0, "O5": -1.0, "O6": -1.09, "O7": -1.11, "O8": -1.1}, "mean_basin_volumes_Å3": {"Cm": 17.1, "Mo": 9.8, "O": 13.6, "Cl": 26.3}}, "ground_state": {"method": "r²SCAN", "program": "our DFT code", "energy_above_hull_meV_per_atom": 0, "magnetic_order": "antiferromagnetic"}, "run_times": {"this_property": ["Our DFT code, r²SCAN single point with Bader charges (28 atoms, 90 k-points, spin-polarised): 3.5 min on 16 vCPUs (Intel Xeon)."]}}